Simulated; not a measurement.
{"formula": "Fr3RbS2", "space_group": "P-4m2", "property": "relaxed structure and formation energy", "method": {"name": "r²SCAN+rVV10", "program": "dft", "known_error": "On compounds with a large volume per atom in our tests, it missed measured formation enthalpies by 0.06 eV per atom and volumes by 1.7% on average."}, "notes": ["A learned potential took the relaxation's first steps, and DFT finished it. No distortion of lower symmetry was looked for, except any that an order of spins or orbitals brings, so the crystal may be unstable against one.", "The values with spin–orbit coupling rest on a further run, with no atom moved. All the others leave it out.", "The hull is built from a list of measured and predicted phases of these elements, in the same method. Most of those were relaxed by a learned potential and then loosely by DFT, which in a few left the potential's cell as it was.", "A label such as Fr1 counts that element's sites, in the structure's order.", "Our list of phases has no other structure of this formula, so none was compared.", "Nearly all the compounds of Fr from which the hull is built are copies of like elements' compounds, so a missing competing phase is likelier than usual.", "Francium has no stable isotope, so this crystal is radioactive.", "The gap in r²SCAN+rVV10 is typically 20 to 30% too narrow, by our tests."], "structure": {"cell": {"a": 5.744, "c": 8.119}, "sites": [["Fr", "1a", 0, 0, 0], ["Fr", "1b", 0.5, 0.5, 0], ["Fr", "1c", 0.5, 0.5, 0.5], ["Rb", "1d", 0, 0, 0.5], ["S", "2g", 0, 0.5, 0.2582]], "relaxed_in": "r²SCAN+rVV10", "before_relaxation": {"source": "a guess, made by putting other elements into another crystal's structure, with its cell estimated from like compounds, by learned potentials and a fit to DFT's volumes", "space_group": "P-4m2", "cell": {"a": 5.812, "c": 8.217}, "sites": [["Fr", "1a", 0, 0, 0], ["Fr", "1b", 0.5, 0.5, 0], ["Fr", "1c", 0.5, 0.5, 0.5], ["Rb", "1d", 0, 0, 0.5], ["S", "2g", 0, 0.5, 0.2566]]}}, "values": {"formation_energy_eV_per_atom": -1.169, "energy_above_hull_meV_per_atom": 28, "band_gap_eV": 1.64, "gap_is_direct": false, "least_direct_gap_eV": 1.74, "density_g_per_cm3": 5.07, "volume_Å3_per_atom": 44.65, "magnetic_order": "none", "formation_energy_with_spin_orbit_eV_per_atom": -1.176, "band_gap_with_spin_orbit_eV": 1.58, "least_direct_gap_with_spin_orbit_eV": 1.65, "dimensions_of_bonding": 3, "is_polar": false, "nearest_neighbours_Å": {"Fr–S": 3.48, "Rb–S": 3.48}, "neighbours": {"Fr1": "4 S at 3.56 Å [FrS₄ tetrahedron]", "Fr2": "4 S at 3.56 Å [FrS₄ tetrahedron]", "Fr3": "4 S at 3.48 Å [FrS₄ tetrahedron]", "Rb": "4 S at 3.48 Å [RbS₄ tetrahedron]", "S": "6 Fr (2 at 3.48 and 4 at 3.56 Å) and 2 Rb at 3.48 Å [SFr₆Rb₂ cube]"}, "lowest_mixture_of_other_formulas": [{"formula": "Fr2S", "space_group": "Pnma", "share_of_atoms": 0.5, "formation_energy_eV_per_atom": -1.187, "structure_is_by_analogy": true}, {"formula": "FrRbS", "space_group": "P4/nmm", "share_of_atoms": 0.5, "formation_energy_eV_per_atom": -1.208, "structure_is_by_analogy": true}], "energy_above_that_mixture_meV_per_atom": 28}, "notes_on_the_results": {"notes": ["The formation energy is relative to bcc Fr (a calculated form, as the solid has never been made), bcc Rb and orthorhombic S₈.", "The relaxed crystal is itself among the listed phases, one built by analogy with a form of Cs₃RbS₂.", "No moments survive from a start with parallel spins.", "The band gap is indirect, from M to Γ. The least direct gap lies at Γ."]}, "run_times": {"relaxation_and_ground_state": ["The learned potential PET-MAD, first guess at the structure, which DFT may not use (6 atoms): 9 s on 4 vCPUs (AMD EPYC).", "r²SCAN+rVV10 single point, 2 runs (6 atoms, 36 k-points): 16 s and 52 s (spin-polarised) on 4 vCPUs (Intel Xeon).", "r²SCAN+rVV10 relaxation, 2 runs (6 atoms): 54 s (150 k-points, 2 steps) and 89 s (36 k-points, 6 steps) on 4 vCPUs (Intel Xeon).", "r²SCAN+rVV10 single point with band energies, 3 runs (6 atoms, 36 k-points): from 23 s (bands at 12 k-points) to 46 s (bands at 65 k-points) on 4 vCPUs (Intel Xeon), summing to 96 s.", "r²SCAN+rVV10+SOC single point with band energies (6 atoms, 36 k-points, bands at 11 k-points): 13 s on 16 vCPUs (AMD EPYC).", "Together these used 25 vCPU-minutes."]}}